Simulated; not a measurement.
{"title": "Mo dissolved in ordered TiAlN₂", "series": ["Guests in ordered TiAlN₂, between the sites", "Guests in ordered TiAlN₂, on the Al site", "Guests in ordered TiAlN₂, on the Ti site", "Mo in conducting nitrides, between the sites", "Mo in conducting nitrides, on a metal's site"], "method": "Plane-wave PAW DFT in our DFT code, in a neutral periodic cell of the ideal crystal, of fixed size, at 0 K, with no zero-point energy or spin–orbit coupling. The learned potential PET-OMat-S 1.0 proposed starting structures, and gives none of the values. r²SCAN relaxed them with quicker settings: a 2×2×2 k-mesh, a smearing of 0.2 eV, coarser grids, larger cores for a host's late metals, and plane waves that fade out around 390 eV. r²SCAN's energies are single points at those structures, on a 6×6×6 mesh (interpolated from a coarser one) with that cutoff at 510 eV and a search for lower electronic and magnetic states, and are extrapolated from a smearing of 0.1 eV to none. PBEsol, RPBE and optB86b-vdW gave single points on the coarse mesh, with spin only where r²SCAN has moments and with those structures stretched to each one's own lattice, and take r²SCAN's correction for the mesh.", "definitions": "A solution energy is that of putting one guest atom in the crystal, and is positive where that costs energy. The guest comes from body-centred cubic Mo. A removed host atom joins its own pure element (hexagonal close-packed Ti; face-centred cubic Al; N₂ gas), so energies for different sites aren't for one equilibrium. A relaxation volume is by how much the defect would swell the crystal at a fixed shape (which the bulk modulus also assumes), from the cell's pressure. The strain energy is roughly what that swelling would take off the solution energy, and hasn't been taken off.", "known_errors": "These solution energies haven't been checked against measurements. In tests, a final mesh 1.6 times as dense moved 9 solution energies by 0.03 eV on average (0.9% of their size, and 0.06 eV at most). Cells of twice the size moved 15 solution energies by 0.05 eV on average (1.4% of their size, and 0.19 eV at most). VASP in our DFT code's place moved 9 solution energies by 0.01 eV on average (0.3% of their size, and 0.03 eV at most).", "host": {"name": "ordered TiAlN₂", "structure": "rock salt with its two metals in the γ-LiFeO₂ order, as a model of the random alloy", "space_group": "I4_1/amd (141)", "r²SCAN lattice constants, Å": [4.155, 4.155, 8.316], "r²SCAN bulk modulus, GPa": 278, "supercell": "128 sites, at least 11.75 Å from their images", "formation energy, eV per atom": {"r²SCAN": -1.56, "PBEsol": -1.51, "RPBE": -1.14, "optB86b-vdW": -1.54}, "r²SCAN mean Bader charges, e": {"Ti": 1.85, "Al": 2.54, "N": -2.19}}, "sites": {"on the Ti site": {"solution energy, eV": {"against pure Ti": {"r²SCAN": 2.97, "PBEsol": 2.69, "RPBE": 2.64, "optB86b-vdW": 2.76}}, "agreement": "r²SCAN, PBEsol, RPBE and optB86b-vdW put it from 2.64 to 2.97 eV, a spread of 11% of r²SCAN's value.", "in r²SCAN": {"guest's nearest atoms' distances, Å": {"N": [2.13, 2.13, 2.13, 2.13, 2.21, 2.21]}, "guest's Bader charge, e": 1.46, "guest's Bader volume, Å³": 11.3, "guest's moment, μB": 0.0, "relaxation volume, Å³": 1.2, "those distances in the perfect crystal, Å": {"N": [2.08, 2.08, 2.08, 2.08, 2.18, 2.18]}, "guest's distance from the site, Å": 0.0, "largest move of a host atom, Å": 0.07, "strain energy of the fixed cell, eV": 0.0, "atoms around the guest (x y z from it, Å)": "N 0.00 -2.12 -0.11; N -2.13 0.00 0.12; N 0.00 2.13 -0.11; N 2.13 0.00 0.12; N 0.00 0.00 -2.21; N 0.00 0.00 2.21; Ti -2.03 0.00 -2.03; Ti 2.03 0.00 -2.03; Ti 0.00 -2.03 2.04; Ti 0.00 2.03 2.04; Al -2.09 2.09 0.00; Al -2.09 -2.09 0.00; Al 2.09 2.09 0.00; Al 2.10 -2.09 0.00; Al 0.00 -2.11 -2.09; Al 0.00 2.11 -2.09; Al -2.10 0.00 2.10; Al 2.11 0.00 2.10"}}, "on the Al site": {"solution energy, eV": {"against pure Al": {"r²SCAN": 1.18, "PBEsol": 0.88, "RPBE": 0.97, "optB86b-vdW": 0.99}}, "agreement": "r²SCAN, PBEsol, RPBE and optB86b-vdW put it from 0.88 to 1.18 eV, a spread of 25% of r²SCAN's value.", "in r²SCAN": {"guest's nearest atoms' distances, Å": {"N": [2.12, 2.13, 2.19, 2.19, 2.19, 2.19]}, "guest's Bader charge, e": 1.35, "guest's Bader volume, Å³": 11.5, "guest's moment, μB": 0.0, "relaxation volume, Å³": 3.3, "those distances in the perfect crystal, Å": {"N": [1.98, 1.98, 2.08, 2.08, 2.08, 2.08]}, "guest's distance from the site, Å": 0.0, "largest move of a host atom, Å": 0.15, "strain energy of the fixed cell, eV": 0.01, "atoms around the guest (x y z from it, Å)": "N 0.00 0.00 2.12; N 0.00 0.00 -2.13; N 2.19 0.00 -0.14; N -2.19 0.00 -0.14; N 0.00 2.19 0.14; N 0.00 -2.19 0.14; Ti 2.03 0.00 1.99; Ti -2.03 0.00 1.99; Ti 0.00 -2.03 -2.00; Ti 0.00 2.03 -2.00; Ti 2.04 -2.04 0.00; Ti -2.04 -2.04 0.00; Ti 2.04 2.04 0.00; Ti -2.04 2.04 0.00; Al 0.00 -2.12 2.11; Al 0.00 2.12 2.11; Al 2.12 0.00 -2.11; Al -2.12 0.00 -2.11"}}, "added, as an interstitial": {"solution energy, eV": {"r²SCAN": 9.95, "PBEsol": 9.35, "RPBE": 9.06, "optB86b-vdW": 9.28}, "agreement": "r²SCAN, PBEsol, RPBE and optB86b-vdW put it from 9.06 to 9.95 eV, a spread of 9% of r²SCAN's value.", "in r²SCAN": {"form": "The guest is on a site of Al, 0.03 Å from its centre. An atom of Al (4.5 Å from the guest) lies off the sites, 1.78 Å from an atom of N.", "guest's nearest atoms' distances, Å": {"N": [2.11, 2.15, 2.19, 2.19, 2.19, 2.2], "Ti": [2.54]}, "guest's Bader charge, e": 1.27, "guest's Bader volume, Å³": 11.4, "guest's moment, μB": 0.0, "relaxation volume, Å³": 23.7, "atoms around the guest (x y z from it, Å)": "N 0.02 -0.01 -2.11; N -0.02 -0.09 2.15; N 0.01 -2.19 -0.09; N -2.19 -0.02 0.15; N 0.01 2.19 -0.19; N 2.19 -0.01 0.17; Ti -0.20 1.80 1.78; Ti -2.02 -0.01 -1.97; Ti 2.05 0.00 -1.97; Al 0.02 -2.04 -2.03; Ti -2.06 2.03 0.01; Ti -2.04 -2.06 0.03; Ti 2.07 2.03 0.01; Ti 2.06 -2.06 0.03; Ti 0.00 -2.10 2.04; Al 0.00 2.12 -2.10; Al 2.11 -0.07 2.14; Al -2.14 -0.04 2.14", "strain energy of the fixed cell, eV": 0.43}}}, "run_times": ["r²SCAN relaxation of the perfect supercell, in our DFT code (128 atoms): 61 s on 16 vCPUs (AMD EPYC).", "r²SCAN single points at the full cutoff, on the fine mesh with a search for lower electronic states, and on the coarse mesh, in our DFT code, 5 runs (128 to 129 atoms): 554 to 2,199 s each on 16 vCPUs (AMD EPYC).", "single points in PBEsol, RPBE, optB86b-vdW, in our DFT code, 4 runs (128 to 129 atoms): 77 to 275 s each on 8 vCPUs (AMD EPYC).", "relaxations of a reference crystal or molecule in each functional, in our DFT code, 10 runs (1 to 8 atoms): 4 to 107 s each on 8 vCPUs (AMD EPYC).", "a search for single sites' forms with the learned potential PET-OMat-S 1.0, which only proposes structures, 2 runs (128 atoms): 41 to 71 s each on 4 vCPUs (AMD EPYC, Intel Xeon).", "r²SCAN relaxations of one site, in our DFT code, 2 runs (128 atoms): 184 to 255 s each on 8 vCPUs (AMD EPYC).", "a search for forms and paths with the learned potential PET-OMat-S 1.0, which only proposes structures (129 atoms): 2,517 s on 8 vCPUs (AMD EPYC).", "a stretch of the search for the lowest path, which is many r²SCAN relaxations and elastic bands, in our DFT code, 6 runs (129 atoms): 1,996 to 3,864 s each on 16 vCPUs (AMD EPYC).", "single points in HSE06, in our DFT code (129 atoms): 37 s on one H200."]}